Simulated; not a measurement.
{"reaction": "Sc(acac)3 + HCl → Sc(acac)2Cl + Hacac", "what": "Protolysis in the gas: the Cl of HCl takes the place of acac on Sc, and that leaves with its H.", "abbreviations": {"Hacac": "acetylacetone (enol), C5H8O2", "acac": "acetylacetonate, C5H7O2"}, "about": "One reaction of two uncharged molecules in the gas. The first is a precursor for atomic layer or chemical vapour deposition, a fragment of one or the product of its earlier exchanges, and the other a co-reactant, etchant, by-product or radical that it may meet. Such reactions run where doses overlap, and are only analogues of those on a surface. The reaction was listed by rule, so the same pair may react faster in another way, and its molecules may never have been made. Each is taken as a monomer, though some, such as BH3 and many of Al's, dimerise. Formulas show which atoms are joined, and no multiple bonds.", "method": {"program": "PySCF 2.15.1, in Gaussian basis sets with density fitting. Elements beyond Kr have scalar-relativistic core potentials, and lighter ones no relativity.", "search": "The learned potential OrbMol-v2 searched each molecule's shapes, conformers and spins. It sought the path from random guesses with the bonds half made, and by drawing the free molecules together, and followed each saddle down on both sides. Isomers of one complex are taken to interconvert freely.", "structures": "The lowest few forms of each molecule and the lowest path's saddles were relaxed in ωB97X-D3(BJ), in def2-TZVP with def2-SVP on C and H. So were that path's intermediates, and the reactants' complex and the deepest one where the potential binds them by over 34 kJ/mol, in one whole spin. That functional also gave the harmonic vibrations (by finite differences), the dipoles, the Mayer bond orders and the Hirshfeld charges, whose free atoms are spherical, spin-restricted Hartree–Fock ones.", "energies": "Single points on those structures in def2-TZVPD, with no counterpoise correction. ωB97M-V is the main method, and each molecule has the spin that is lowest in it. Open shells are unrestricted, and so is a singlet saddle, pair's complex or molecule with a partly filled d shell, where ωB97X-D3(BJ) finds that lower. Those states were tested for stability only in that functional, from which the others start. The d⁰ molecules of Cr, Ru and Os were tested too, unless a doubt says otherwise, but are taken as open shells only where all four functionals prefer that by 8 kJ/mol or more, since exact exchange favours it. Other singlet molecules are restricted and untested. r²SCAN has no exact exchange, and usually puts barriers too low. Spin–orbit coupling is left out, but for the levels of free O, OH and halogen atoms, which are from separate first-order PBE0 runs in our DFT code.", "thermal_terms": "Ideal gases at 1 bar, of rigid rotors with unscaled harmonic vibrations, each in one conformer. The entropy of modes under about 100 cm⁻¹ is damped by Grimme's formula. All the methods share these terms.", "rates": "Transition-state theory from the free reactants over each saddle, with Eckart's tunnelling. That is in series with their meeting, as hard spheres 5 Å across, and with the products' parting, by detailed balance with such a meeting (or for a single product, with its falling apart at kT/h). They're forward rates, in the limit of high pressure, with any complex in a steady state. An error of 10 kJ/mol changes one eightfold at 300 °C. The shared entropies' error can be tenfold too, and isn't in the spread."}, "known_errors": ["Against measurements on small molecules, ωB97M-V missed three of our five marks. Its reaction enthalpies are off by 7 kJ/mol on average (8%) in 27 cases with no transition metal, which passed, and by 20 (24%) in 14 with one, which missed. Its 16 rates of abstraction are off threefold on average, which passed. Its 12 other rates are off twentyfold, and their changes between like cases by 106%, which missed. The worst are its only two of transition metals: Ti(NMe2)4 with NH3 is ten million times too slow, for no known reason, and Fe(CO)4 with H2, which changes spin, 20,000 times too fast. Its 20 activation energies are off by 7 kJ/mol (42%), which missed. In that order CCSD(T), which lacks that Ti case, is off by 6%, 16%, elevenfold, eightfold and 21%. Four more cases have no calculated rate. Nearly all the rates are of silanes and germanes, and none is of Mo, W, Ru, Rh or Ir, nor of an exchange between centres, a silylation, an addition to an oxo or a transfer of O.", "In 47 random cases with a rate, most of them small, a separate search from other random starts gave one over ten times higher in 1 (2%), by 300,000 times, and over ten times lower in 2.", "DFT refines only the potential's lowest saddle for a stage, unless that fails. "], "molecules": {"Sc(acac)3": {"spin": "singlet", "reacting_bonds": ["Sc–O 2.09 Å, order 0.46; summed over that group's 2 donor atoms, 0.92"], "charges_e": ["Sc +0.54"], "dipole_D": 0.1, "symmetry_number": 6}, "HCl": {"spin": "singlet", "reacting_bonds": ["H–Cl 1.28 Å, order 0.99"], "dipole_D": 1.26, "symmetry_number": 1}, "Sc(acac)2Cl": {"spin": "singlet", "reacting_bonds": ["Sc–Cl 2.32 Å, order 0.95"], "charges_e": ["Sc +0.55"], "dipole_D": 4.97, "symmetry_number": 2}, "Hacac": {"spin": "singlet", "reacting_bonds": ["H–O 1.01 Å, order 0.86"], "dipole_D": 3.23, "symmetry_number": 1}}, "reaction_enthalpy_at_298_K_kJ_mol": {"ωB97M-V": 31.1, "PW6B95-D3(BJ)": 25.4, "PBE0-D3(BJ)": 18.8, "r²SCAN-D4": 23.3, "range": "12.3 kJ/mol, 50% of their mean size", "signs": "agree"}, "of_which_zero_point_kJ_mol": 13.4, "reaction_entropy_at_298_K_J_mol_K": 42.8, "ωB97M-V_reaction_free_energy_at_1_bar_kJ_mol": {"100 °C": 14.8, "200 °C": 10.2, "300 °C": 5.9, "400 °C": 1.6}, "paths": [{"whole_spin": "singlet", "tries": 208, "path": "The lowest found. A lower one may exist.", "stages": [{"saddle_between": "the reactants' complex and the products' complex, by descents in DFT", "imaginary_mode_cm-1": "186i", "enthalpy_over_the_free_reactants_at_298_K_kJ_mol": {"ωB97M-V": 2.2, "PW6B95-D3(BJ)": 1.0, "PBE0-D3(BJ)": -2.0, "r²SCAN-D4": -9.0, "range": "11.2 kJ/mol, of values near zero", "signs": "differ"}, "of_which_zero_point_kJ_mol": 5.0, "entropy_at_298_K_J_mol_K": -162.2, "parting": ["Sc–O 2.17 Å, order 0.40; summed over that group's 2 donor atoms, 0.73", "H–Cl 1.58 Å, order 0.50"], "forming": ["Sc–Cl 3.08 Å, order 0.30", "H–O 1.16 Å, order 0.47"], "charge_on_the_first_reactants_atoms_e": 0.21, "structure_Å": "Sc 0.00 0.00 0.00; C 1.79 -3.92 -0.94; H 2.84 -3.61 -0.88; H 1.49 -3.87 -2.00; H 1.67 -4.95 -0.58; C 0.94 -2.94 -0.16; O 1.09 -1.71 -0.48; C 0.05 -3.40 0.81; H -0.01 -4.47 1.00; C -0.78 -2.54 1.56; C -1.76 -3.11 2.55; H -2.77 -2.95 2.15; H -1.68 -2.55 3.50; H -1.60 -4.18 2.73; O -0.79 -1.27 1.44; C 0.56 1.96 3.86; H -0.09 2.51 4.55; H 1.47 2.55 3.66; H 0.88 1.01 4.32; C -0.12 1.65 2.55; O 0.60 1.05 1.68; C -1.46 2.04 2.34; H -1.98 2.55 3.14; C -2.12 1.87 1.11; C -3.52 2.38 0.92; H -3.53 3.09 0.08; H -4.17 1.54 0.64; H -3.92 2.87 1.82; O -1.60 1.31 0.09; C 3.83 1.42 -1.83; H 4.45 0.59 -1.44; H 3.94 2.27 -1.15; H 4.19 1.68 -2.84; C 2.39 0.95 -1.84; O 1.78 0.99 -0.75; C 1.83 0.46 -3.07; H 2.48 0.40 -3.94; C 0.52 0.07 -3.19; C -0.04 -0.51 -4.45; H -0.46 -1.50 -4.23; H -0.87 0.12 -4.81; H 0.72 -0.59 -5.24; O -0.33 0.22 -2.20; Cl -2.15 -1.62 -1.49; H -1.22 -0.53 -2.15"}], "lowest_complexes_found": [{"what": "the products' complex", "enthalpy_over_the_free_reactants_at_298_K_kJ_mol": {"ωB97M-V": -38.5, "PW6B95-D3(BJ)": -36.5, "PBE0-D3(BJ)": -39.5, "r²SCAN-D4": -39.0, "range": "3.0 kJ/mol, 8% of their mean size", "signs": "agree"}, "entropy_at_298_K_J_mol_K": -137.0, "parting": ["Sc–O 2.20 Å, order 0.29", "H–Cl 3.79 Å, order 0.00"], "forming": ["Sc–Cl 2.40 Å, order 0.89", "H–O 0.99 Å, order 0.89"], "charge_on_the_first_reactants_atoms_e": 0.2}, {"what": "the reactants' complex", "enthalpy_over_the_free_reactants_at_298_K_kJ_mol": {"ωB97M-V": -33.9, "PW6B95-D3(BJ)": -32.2, "PBE0-D3(BJ)": -37.1, "r²SCAN-D4": -37.3, "range": "5.1 kJ/mol, 15% of their mean size", "signs": "agree"}, "entropy_at_298_K_J_mol_K": -130.1, "parting": ["Sc–O 2.09 Å, order 0.45; summed over that group's 2 donor atoms, 0.80", "H–Cl 1.31 Å, order 0.90"], "forming": ["Sc–Cl 4.38 Å, order 0.03", "H–O 1.77 Å, order 0.06"], "charge_on_the_first_reactants_atoms_e": 0.07}]}], "rates": {"°C": [100, 200, 300, 400], "log10_rate_constant_cm3_per_molecule_and_s": {"ωB97M-V": [-15.2, -15.0, -14.9, -14.7], "PW6B95-D3(BJ)": [-15.1, -14.9, -14.8, -14.6], "PBE0-D3(BJ)": [-14.6, -14.6, -14.5, -14.4], "r²SCAN-D4": [-13.7, -13.8, -13.8, -13.9], "range": [1.5, 1.2, 1.1, 0.8]}, "ωB97M-V_log10_chance_per_collision": [-5.8, -5.6, -5.5, -5.4], "ωB97M-V_limited_at_300_°C_by": "a saddle", "ωB97M-V_tunnelling_factor_at_the_highest_saddle": [1.0, 1.0, 1.0, 1.0]}, "run_times": ["search over shapes, conformers and spins, with the learned potential OrbMol-v2, 2 runs (30 to 43 atoms): 112 to 244 s each on 16 vCPUs (AMD EPYC).", "ωB97X-D3(BJ) relaxations and vibrations, and single points in four functionals, in PySCF (43 atoms): 12,445 s on 32 vCPUs (AMD EPYC).", "search over shapes, conformers and spins, with the learned potential OrbMol-v2, 2 runs (2 to 15 atoms): 10 to 67 s each on 4 vCPUs (AMD EPYC).", "ωB97X-D3(BJ) relaxations and vibrations, and single points in four functionals, in PySCF (2 atoms): 8 s on 4 vCPUs (AMD EPYC).", "ωB97X-D3(BJ) relaxations and vibrations, and single points in four functionals, in PySCF (30 atoms): 7,585 s on 16 vCPUs (AMD EPYC).", "ωB97X-D3(BJ) relaxations and vibrations, and single points in four functionals, in PySCF (15 atoms): 399 s on 8 vCPUs (AMD EPYC).", "search for a reaction's path, with the learned potential OrbMol-v2 (45 atoms): 4,690 s on 16 vCPUs (AMD EPYC).", "ωB97X-D3(BJ) saddle search and vibrations, and single points in four functionals, in PySCF (45 atoms): 48,692 s on 32 vCPUs (AMD EPYC).", "ωB97X-D3(BJ) relaxation of a complex, its vibrations, and single points in four functionals, in PySCF, 2 runs (45 atoms): 19,442 to 20,770 s each on 32 vCPUs (AMD EPYC).", "search for a reaction's path, with the learned potential OrbMol-v2 (45 atoms): 1,697 s on 32 vCPUs (AMD EPYC)."]}